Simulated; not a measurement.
{"material": "Fd-3m Y₂Ti₂O₇(100) on P2/c ScTaO₄(010)", "family": "junctions of semiconductors and insulators", "design": {"substrate": "ScTaO4", "film": "Y2Ti2O7", "fit": 1}, "method": "One abrupt interface between two stoichiometric slabs in vacuum, at 0 K, with the film strained to the substrate. Indices are on the axes of each space group's standard setting. Each crystal was relaxed beforehand in r²SCAN+rVV10 in VASP. The learned potential PET-MAD ranked its faces and endings, and with D3 chose the arrangement, and but for magnetic metals and some other magnets set the film's thinning and inner displacements and each slab's far face, which DFT holds as they are. r²SCAN+rVV10 in our DFT code (PAW, 480 eV, dipole correction) relaxed up to 6 Å on each side of the interface, and the same atoms of each slab alone, for up to three pairs of endings. The values are those of the pair with the highest work of separation less the cost of its two cuts, which is the potential's less what the bare slabs gain in DFT. Band edges are those of the unstrained bulk crystals in HSE06, plus any spin–orbit shift from r²SCAN in VASP, lined up by the atoms' potentials in each slab's middle, and followed to the interface along any field there.", "check_against_measurements": {"summary": "The valence offsets were compared with published measurements on 103 pairs, whatever face was measured, and the conduction offsets on 40, many of them derived from measured gaps. They were 0.91 and 0.93 eV off (root mean square). Half of the valence offsets were within 0.38 eV, but 19 missed by over 1 eV, and the worst by 3.9 eV. Sorted afterwards, those with a face that is said to be made neutral by a partly filled plane, or with a warning of a field, did no better than predicting no change, and those with a gap of over 6 eV were about 1.2 eV off. The work and the dipole are unchecked. About a fifth of the library was added after this comparison: most of its magnets, ordered alloys and semimetals, every crystal of over 24 atoms, and those with Pr, Nd or a noble gas.", "properties": {"valence offset": {"bar": "missed, with a mean error in a change of 0.92 eV, against a bar of 0.35 and 1.76 for predicting no change", "least_change_taken_as_resolved": "0.95 eV"}, "conduction offset": {"bar": "missed, with a mean error in a change of 0.70 eV, against a bar of 0.35 and 1.42 for predicting no change", "least_change_taken_as_resolved": "0.95 eV"}}}, "known_limit": "Our DFT code often warns that a k-mesh, which is shifted off Γ, lacks the crystal's symmetry. For 107 bulk crystals with that warning, the HSE06 gaps were within 0.1 eV of VASP's. Its effect on the slabs is untested.", "warnings": ["Nothing tests how far the two crystals would react in time, or whether this interface could be grown. Other faces, endings or oxygen contents can give very different values."], "caution": "Some of these results are doubtful; see the notes after them.", "substrate": {"formula": "ScTaO4", "space_group": "P2/c", "lattice_lengths_A": [4.803, 5.675, 5.108], "face": "(010)", "cells_in_the_ending": 1, "outer_planes_before_relaxing": "O₂, Sc at 0.4 Å, Ta at 1.2 Å, O₂ at 1.6 Å", "on_the_relaxed_bare_face": "each element's outermost atom lies at a depth of 0.0 Å for O, 0.6 Å for Sc and 1.1 Å for Ta", "hse06_gap_eV": 5.79, "r2scan_rvv10_gap_without_spin_orbit_coupling_eV": 4.66, "spin_orbit_coupling_included": true, "bare_ionisation_energy_eV": 8.11, "bare_electron_affinity_eV": 2.32}, "film": {"formula": "Y2Ti2O7", "space_group": "Fd-3m", "lattice_lengths_A": [10.079, 10.079, 10.079], "face": "(100)", "cells_in_the_ending": 1, "outer_planes_before_relaxing": "O₂, YTi at 1.3 Å, O at 2.1 Å, O₃ at 2.5 Å (the cut goes through a plane of O₅, and leaves it partly filled, with O₂)", "on_the_relaxed_bare_face": "each element's outermost atom lies at a depth of 0.0 Å for O, 1.0 Å for Y and 1.0 Å for Ti", "note": "The lattice lengths are the unstrained crystal's, and the bare levels the strained film's.", "hse06_gap_eV": 4.5, "r2scan_rvv10_gap_without_spin_orbit_coupling_eV": 3.29, "spin_orbit_coupling_included": true, "bare_ionisation_energy_eV": 9.01, "bare_electron_affinity_eV": 4.51}, "fit": "1 cell of Y₂Ti₂O₇(100) on 2 of ScTaO₄(010), with [01-1] along [101], in 49.1 Å² and 184 atoms; the film is strained by +1.6% and −4.9% in the plane and +1.4% along its normal", "values": {"valence_offset_eV": -0.61, "conduction_offset_eV": -1.9, "work_of_separation_J_per_m2": 1.49, "shortest_distance_across_A": 2.01, "interface_dipole_eV": 0.29, "alignment": "staggered (type II), with the lower conduction edge in Y₂Ti₂O₇ and the higher valence edge in ScTaO₄"}, "standard_errors": {}, "definitions": {"valence_offset_eV": "The film's valence edge less the substrate's.", "conduction_offset_eV": "The film's conduction edge less the substrate's.", "work_of_separation_J_per_m2": "The energy to part the interface into two relaxed slabs, with the film still strained.", "shortest_distance_across_A": "The shortest distance between an atom of the substrate and one of the film.", "interface_dipole_eV": "How far joining raises the film's levels against the substrate's, from where a common vacuum level puts them."}, "search": ["the learned potential PET-MAD, with D3's dispersion, relaxed 32 placings of 2 pairs of endings, and has a work of separation of 1.59 J/m² for this one", "ScTaO₄ ends, before relaxing and in one cell of its face, in O₂, Sc at 0.4 Å, Ta at 1.2 Å, O₂ at 1.6 Å", "Y₂Ti₂O₇ ends, before relaxing and in one cell of its face, in O₂, YTi at 1.3 Å, O at 2.1 Å, O₃ at 2.5 Å (the cut goes through a plane of O₅, and leaves it partly filled, with O₂)"], "other_endings": ["in the same DFT with Y₂Ti₂O₇ ending in O, YTi at 1.3 Å, O at 2.1 Å, O₄ at 2.5 Å (the cut goes through a plane of O₅, and leaves it partly filled, with O), which ranks 0.24 J/m² behind: valence offset +1.10 eV, conduction offset −0.19 eV, dipole +0.13 eV and work of separation 1.20 J/m², with a bare ionisation energy of 7.14 eV for Y₂Ti₂O₇ and O–Sc nearest across (its joined cell's furthest atom, of O, moved 1.02 Å)"], "bonding": "shortest distance across 2.01 Å (O–Sc, the film's atom first); contacts within 1.17 times their covalent radii and 0.7 Å of both atoms' shortest: O–Sc 4.1 per nm² at 2.01–2.04 Å, Ti–O 2.0 per nm² at 2.22 Å, Y–O 4.1 per nm² at 2.34–2.43 Å", "structure": {"cell_A": [[-4.673, 5.107, 0.0], [-4.933, -5.107, 0.0], [0.0, 0.0, 60.48]], "symbols": "O O Sc Ta O O O O Ta Sc O O O O Sc Ta O O O O Ta Sc O O O O Sc Ta O O O O Ta Sc O O O O Sc Ta O O O O Ta Sc O O O O Sc Ta O O O O Ta Sc O O O O Sc Ta O O O O Ta Sc O O O O Sc Ta O O O O Ta Sc O O O O Sc Ta O O O O Ta Sc O O O O Y Ti O O O O O Y Y Ti Ti O O O O O O O Y Y Ti Ti O O O O O O O Y Y Ti Ti O O O O O O O Y Y Ti Ti O O O O O O O Y Y Ti Ti O O O O O O O Y Y Ti Ti O O O O O O O Y Y Ti Ti O O O O O Y Ti O O", "substrate_atoms": 96, "positions_from_the_learned_potential_A": [[-3.51, 2.29, 7.84], [-1.24, 0.28, 7.84], [-4.84, -1.27, 8.45], [-2.38, 1.28, 8.92], [-8.3, -0.26, 9.46], [-6.19, -2.28, 9.46], [-1.33, 0.29, 10.61], [-3.41, 2.27, 10.61], [-7.24, -1.28, 11.07], [-4.9, -3.83, 11.83], [-5.99, -2.08, 12.23], [-8.48, -0.47, 12.23], [-3.62, 2.07, 13.5], [-1.12, 0.48, 13.5], [-4.84, -1.28, 13.86], [-2.37, 1.28, 14.68], [-8.26, -0.33, 15.09], [-6.21, -2.23, 15.09], [-1.35, 0.33, 16.29], [-3.39, 2.23, 16.29], [-7.24, -1.28, 16.7], [-4.9, -3.83, 17.52], [-5.99, -2.07, 17.88], [-8.48, -0.48, 17.88], [-3.62, 2.07, 19.18], [-1.12, 0.48, 19.18], [-4.84, -1.28, 19.53], [-2.37, 1.28, 20.36], [-8.26, -0.33, 20.77], [-6.21, -2.23, 20.77], [-1.35, 0.33, 21.96], [-3.39, 2.23, 21.96], [-7.24, -1.28, 22.37], [-4.9, -3.83, 23.2], [-5.99, -2.07, 23.55], [-8.48, -0.48, 23.55], [-3.61, 2.07, 24.8], [-1.13, 0.45, 24.79], [-4.83, -1.26, 25.24], [-2.36, 1.26, 25.97], [-8.28, -0.29, 26.45], [-6.18, -2.27, 26.4], [-1.3, 0.24, 27.51], [-3.39, 2.3, 27.5], [-7.18, -1.29, 28.1], [-4.99, -3.91, 28.73], [-5.96, -2.16, 29.14], [-8.31, -0.38, 29.31], [-3.64, -2.82, 7.84], [-6.05, 0.28, 7.84], [-4.71, 3.84, 8.45], [-7.18, 1.28, 8.92], [-3.49, -0.26, 9.46], [-6.06, 2.83, 9.46], [-6.14, 0.29, 10.61], [-3.54, -2.84, 10.61], [-2.43, -1.28, 11.07], [-4.77, 1.28, 11.83], [-5.86, 3.02, 12.23], [-3.68, -0.47, 12.23], [-3.75, -3.04, 13.5], [-5.93, 0.48, 13.5], [-4.71, 3.83, 13.86], [-7.17, 1.28, 14.68], [-3.46, -0.33, 15.09], [-6.08, 2.88, 15.09], [-6.15, 0.33, 16.29], [-3.52, -2.88, 16.29], [-2.43, -1.28, 16.7], [-4.77, 1.28, 17.52], [-5.86, 3.04, 17.88], [-3.68, -0.48, 17.88], [-3.75, -3.04, 19.18], [-5.93, 0.48, 19.18], [-4.71, 3.83, 19.53], [-7.17, 1.28, 20.36], [-3.46, -0.33, 20.77], [-6.08, 2.88, 20.77], [-6.15, 0.33, 21.96], [-3.52, -2.88, 21.96], [-2.43, -1.28, 22.37], [-4.77, 1.28, 23.2], [-5.86, 3.04, 23.55], [-3.68, -0.48, 23.55], [-3.75, -3.02, 24.85], [-5.94, 0.48, 24.84], [-4.69, 3.82, 25.24], [-7.19, 1.27, 26.02], [-3.52, -0.26, 26.51], [-6.07, 2.85, 26.43], [-6.13, 0.28, 27.61], [-3.5, -2.87, 27.67], [-2.37, -1.34, 28.12], [-4.6, 1.21, 28.61], [-5.86, 2.84, 29.22], [-3.49, -0.44, 29.33], [-3.95, -3.05, 52.6], [-5.97, -0.79, 52.64], [-6.94, 0.92, 51.67], [-5.05, -1.99, 51.67], [-6.17, -3.02, 50.51], [-8.18, -0.19, 50.36], [-5.31, -0.37, 50.25], [-3.55, -2.26, 50.24], [-5.7, 2.21, 49.89], [-4.74, -4.07, 49.14], [-7.13, -1.56, 49.1], [-4.77, 0.78, 48.99], [-2.33, -1.83, 48.99], [-3.39, -0.32, 48.25], [-5.92, -2.85, 47.73], [-3.79, 2.23, 47.91], [-3.09, -2.93, 47.76], [-0.99, -0.74, 48.0], [-5.87, 0.07, 47.75], [-8.24, -0.33, 47.22], [-2.22, 0.92, 46.59], [-4.72, -1.63, 46.49], [-7.03, 0.93, 46.4], [-4.52, 3.51, 46.61], [-5.8, 2.21, 45.7], [-3.46, -0.34, 45.26], [-0.62, -0.34, 45.24], [-6.3, -0.35, 45.24], [-3.39, 2.67, 45.23], [-3.54, -3.35, 45.23], [-5.93, -2.89, 44.8], [-4.63, 0.94, 43.97], [-2.3, -1.62, 43.97], [-4.76, -4.17, 43.96], [-7.1, -1.62, 43.97], [-8.27, -0.34, 43.14], [-5.8, 2.21, 42.67], [-3.97, -2.9, 42.69], [-2.96, 2.22, 42.69], [-5.88, -0.79, 42.7], [-1.05, 0.11, 42.7], [-3.47, -0.34, 42.23], [-7.03, 0.94, 41.41], [-4.57, 3.49, 41.41], [-2.23, 0.93, 41.41], [-4.7, -1.62, 41.41], [-5.93, -2.89, 40.59], [-8.27, -0.34, 40.15], [-5.42, -0.34, 40.13], [-1.5, -0.35, 40.13], [-3.52, -2.44, 40.13], [-3.41, 1.76, 40.12], [-5.8, 2.21, 39.69], [-4.76, -4.17, 38.86], [-7.1, -1.62, 38.86], [-4.63, 0.93, 38.86], [-2.3, -1.62, 38.86], [-3.46, -0.34, 38.03], [-5.93, -2.89, 37.56], [-3.84, 2.21, 37.58], [-3.09, -2.89, 37.58], [-1.07, -0.79, 37.59], [-5.86, 0.11, 37.59], [-8.27, -0.34, 37.12], [-2.33, 0.83, 36.48], [-4.75, -1.62, 36.18], [-7.0, 1.0, 36.24], [-4.53, 3.52, 36.39], [-5.76, 2.28, 35.52], [-3.5, -0.27, 35.1], [-0.63, -0.21, 35.13], [-6.31, -0.29, 34.93], [-3.2, 2.65, 35.1], [-3.55, -3.33, 34.98], [-5.54, -2.52, 33.86], [-4.65, 1.1, 33.71], [-2.35, -1.52, 33.68], [-4.84, -4.32, 33.77], [-7.19, -1.68, 33.74], [-8.19, -0.24, 32.9], [-5.77, 2.42, 32.46], [-2.92, 2.22, 32.52], [-1.21, 0.16, 32.65], [-3.72, -0.39, 32.25], [-4.55, 3.73, 31.1], [-2.67, 0.7, 31.17], [-1.09, 0.37, 30.25], [-3.64, 1.92, 30.21]], "relaxed_positions_A": [[-3.51, 2.29, 7.84], [-1.24, 0.28, 7.84], [-4.84, -1.27, 8.45], [-2.38, 1.28, 8.92], [-8.3, -0.26, 9.46], [-6.19, -2.28, 9.46], [-1.33, 0.29, 10.61], [-3.41, 2.27, 10.61], [-7.24, -1.28, 11.07], [-4.9, -3.83, 11.83], [-5.99, -2.08, 12.23], [-8.48, -0.47, 12.23], [-3.62, 2.07, 13.5], [-1.12, 0.48, 13.5], [-4.84, -1.28, 13.86], [-2.37, 1.28, 14.68], [-8.26, -0.33, 15.09], [-6.21, -2.23, 15.09], [-1.35, 0.33, 16.29], [-3.39, 2.23, 16.29], [-7.24, -1.28, 16.7], [-4.9, -3.83, 17.52], [-5.99, -2.07, 17.88], [-8.48, -0.48, 17.88], [-3.62, 2.07, 19.18], [-1.12, 0.48, 19.18], [-4.84, -1.28, 19.53], [-2.37, 1.28, 20.36], [-8.26, -0.33, 20.77], [-6.21, -2.23, 20.77], [-1.35, 0.33, 21.96], [-3.39, 2.23, 21.96], [-7.24, -1.28, 22.37], [-4.9, -3.83, 23.2], [-5.99, -2.07, 23.55], [-8.48, -0.48, 23.55], [-3.61, 2.07, 24.81], [-1.13, 0.45, 24.81], [-4.83, -1.26, 25.22], [-2.36, 1.27, 25.97], [-8.28, -0.29, 26.46], [-6.19, -2.26, 26.4], [-1.3, 0.26, 27.53], [-3.39, 2.3, 27.52], [-7.18, -1.28, 28.1], [-4.97, -3.89, 28.73], [-5.97, -2.15, 29.15], [-8.32, -0.37, 29.32], [-3.64, -2.82, 7.84], [-6.05, 0.28, 7.84], [-4.71, 3.84, 8.45], [-7.18, 1.28, 8.92], [-3.49, -0.26, 9.46], [-6.06, 2.83, 9.46], [-6.14, 0.29, 10.61], [-3.54, -2.84, 10.61], [-2.43, -1.28, 11.07], [-4.77, 1.28, 11.83], [-5.86, 3.02, 12.23], [-3.68, -0.47, 12.23], [-3.75, -3.04, 13.5], [-5.93, 0.48, 13.5], [-4.71, 3.83, 13.86], [-7.17, 1.28, 14.68], [-3.46, -0.33, 15.09], [-6.08, 2.88, 15.09], [-6.15, 0.33, 16.29], [-3.52, -2.88, 16.29], [-2.43, -1.28, 16.7], [-4.77, 1.28, 17.52], [-5.86, 3.04, 17.88], [-3.68, -0.48, 17.88], [-3.75, -3.04, 19.18], [-5.93, 0.48, 19.18], [-4.71, 3.83, 19.53], [-7.17, 1.28, 20.36], [-3.46, -0.33, 20.77], [-6.08, 2.88, 20.77], [-6.15, 0.33, 21.96], [-3.52, -2.88, 21.96], [-2.43, -1.28, 22.37], [-4.77, 1.28, 23.2], [-5.86, 3.04, 23.55], [-3.68, -0.48, 23.55], [-3.75, -3.02, 24.86], [-5.94, 0.48, 24.85], [-4.69, 3.83, 25.22], [-7.19, 1.27, 26.02], [-3.52, -0.26, 26.52], [-6.07, 2.86, 26.44], [-6.14, 0.3, 27.62], [-3.5, -2.86, 27.68], [-2.37, -1.33, 28.11], [-4.61, 1.21, 28.61], [-5.86, 2.86, 29.23], [-3.47, -0.42, 29.36], [-3.95, -3.07, 52.59], [-5.98, -0.81, 52.64], [-6.94, 0.9, 51.67], [-5.05, -2.01, 51.67], [-6.17, -3.04, 50.51], [-8.19, -0.21, 50.36], [-5.32, -0.39, 50.25], [-3.55, -2.28, 50.24], [-5.7, 2.19, 49.89], [-4.74, -4.09, 49.14], [-7.13, -1.58, 49.1], [-4.78, 0.76, 48.98], [-2.33, -1.85, 48.99], [-3.39, -0.34, 48.25], [-5.93, -2.87, 47.73], [-3.8, 2.22, 47.91], [-3.09, -2.95, 47.76], [-0.99, -0.76, 47.99], [-5.88, 0.05, 47.75], [-8.25, -0.35, 47.22], [-2.23, 0.9, 46.59], [-4.72, -1.65, 46.49], [-7.03, 0.91, 46.4], [-4.53, 3.49, 46.61], [-5.81, 2.19, 45.7], [-3.47, -0.36, 45.26], [-0.63, -0.36, 45.24], [-6.31, -0.37, 45.24], [-3.39, 2.65, 45.23], [-3.54, -3.37, 45.23], [-5.93, -2.91, 44.8], [-4.64, 0.92, 43.97], [-2.3, -1.64, 43.97], [-4.77, -4.19, 43.96], [-7.1, -1.64, 43.97], [-8.27, -0.36, 43.14], [-5.8, 2.19, 42.67], [-3.98, -2.92, 42.69], [-2.96, 2.2, 42.69], [-5.88, -0.81, 42.7], [-1.06, 0.09, 42.7], [-3.47, -0.36, 42.23], [-7.04, 0.92, 41.41], [-4.57, 3.47, 41.41], [-2.24, 0.91, 41.41], [-4.7, -1.64, 41.41], [-5.94, -2.91, 40.59], [-8.27, -0.36, 40.15], [-5.43, -0.36, 40.13], [-1.51, -0.37, 40.13], [-3.52, -2.46, 40.12], [-3.41, 1.74, 40.12], [-5.8, 2.19, 39.69], [-4.77, -4.19, 38.86], [-7.11, -1.64, 38.86], [-4.64, 0.91, 38.86], [-2.3, -1.64, 38.86], [-3.47, -0.36, 38.03], [-5.93, -2.91, 37.56], [-3.85, 2.19, 37.58], [-3.09, -2.91, 37.58], [-1.08, -0.81, 37.59], [-5.86, 0.09, 37.59], [-8.27, -0.36, 37.12], [-2.34, 0.8, 36.48], [-4.76, -1.64, 36.17], [-7.02, 0.96, 36.23], [-4.55, 3.49, 36.36], [-5.76, 2.25, 35.53], [-3.5, -0.29, 35.09], [-0.64, -0.23, 35.14], [-6.3, -0.3, 34.93], [-3.2, 2.63, 35.1], [-3.56, -3.35, 34.99], [-5.54, -2.53, 33.88], [-4.64, 1.09, 33.7], [-2.41, -1.57, 33.64], [-4.88, -4.34, 33.76], [-7.2, -1.7, 33.72], [-8.21, -0.25, 32.91], [-5.76, 2.41, 32.46], [-2.92, 2.2, 32.52], [-1.24, 0.12, 32.67], [-3.75, -0.39, 32.25], [-4.56, 3.74, 31.09], [-2.69, 0.68, 31.12], [-1.08, 0.4, 30.28], [-3.65, 1.93, 30.22]], "largest_force_eV_per_A": 0.042}, "notes_on_the_results": {"warnings": ["Y₂Ti₂O₇'s bare levels, and so the dipole, are those of its partly filled plane, and may be far from a real surface's. So may the line-up, where the crystals hardly bond."]}, "run_times": ["structure search with the learned potential PET-MAD and D3 (184 atoms): 508 s on 16 vCPUs (AMD EPYC).", "r²SCAN+rVV10 potentials and edges of a bulk crystal in our DFT code, 2 runs (12 to 22 atoms): 5 to 8 s each on 16 vCPUs (AMD EPYC).", "HSE06 band edges of a bulk crystal in our DFT code (12 atoms): 11 s on 16 vCPUs (AMD EPYC).", "HSE06 band edges of a bulk crystal in our DFT code (22 atoms): 8 s on 60 vCPUs (AMD EPYC).", "r²SCAN+rVV10 relaxation of a slab in our DFT code, 5 runs (88 to 184 atoms): 35 to 463 s each on 16 vCPUs (AMD EPYC, Intel Xeon).", "r²SCAN+rVV10 single point of a slab in our DFT code, 5 runs (88 to 184 atoms): 29 to 943 s each on 16 vCPUs (AMD EPYC, Intel Xeon)."]}